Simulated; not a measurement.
{"series": "Pairs of a vacancy of N with a defect on a site of Si in β-Si3N4, at the charge -1", "what_changes": "the partner", "about": "These values are gathered from the members' own records, and the series may have further members that aren't given here. A pair of members is compared in the methods that have both. The methods disagree on it if two put it in opposite orders, each by more than any stated margin, and it's otherwise too close to tell if one is within that margin. Signs are counted likewise. A percentage is null where the mean size is within the margin. Agreement between methods doesn't show that they're right.", "quantities": [{"quantity": "the relaxation volume with the Fermi level tied to the valence band's edge, in Å³", "methods_and_checks": ["Plane-wave PAW DFT, from supercells' stresses, with each method on its own lattice. Against measurements, and as a share of their mean size, HSE06 missed the volumes of 12 dopants in Si, Ge, GaAs and diamond by 20% on average, the pressure shifts of 16 levels in Si, Ge, GaAs and InP by 19%, and the traceless dipoles of 6 defects in Si and diamond by 26%, with every clear sign right. Most of those levels' shifts are largely the band's own. No other host was checked, and so no oxide or nitride."], "members": [{"member": "Al on a site of Si", "HSE06": 1.8, "DD-r²SCAN": 1.9, "r²SCAN": 2.0}, {"member": "Ge on a site of Si", "HSE06": 0.7, "DD-r²SCAN": 0.7, "r²SCAN": 1.0}, {"member": "Hf on a site of Si", "HSE06": 8.6, "DD-r²SCAN": 8.7, "r²SCAN": 8.7}, {"member": "Mg on a site of Si", "HSE06": 3.2, "DD-r²SCAN": 3.2, "r²SCAN": 3.5}, {"member": "Ti on a site of Si", "HSE06": 3.1, "DD-r²SCAN": 3.3, "r²SCAN": 3.6}, {"member": "a vacancy of Si", "HSE06": -7.7, "DD-r²SCAN": -7.6, "r²SCAN": -7.3}], "agreement": {"margin": 0.7, "all methods": {"on_each_member's_sign": {"agree": 5, "disagree": 0, "too_close_to_tell": 1}, "on_each_pair's_order": {"agree": 14, "disagree": 0, "too_close_to_tell": 1}}, "DD-r²SCAN against HSE06": {"on_each_member's_sign": {"agree": 5, "disagree": 0, "too_close_to_tell": 1}, "on_each_pair's_order": {"agree": 14, "disagree": 0, "too_close_to_tell": 1}, "mean_difference": 0.0833, "mean_absolute_difference_as_percent_of_the_mean_size": 2.0, "mean_absolute_difference_in_changes_between_members_as_percent_of_their_mean_size": 1.4}, "r²SCAN against HSE06": {"on_each_member's_sign": {"agree": 5, "disagree": 0, "too_close_to_tell": 1}, "on_each_pair's_order": {"agree": 14, "disagree": 0, "too_close_to_tell": 1}, "mean_difference": 0.3, "mean_absolute_difference_as_percent_of_the_mean_size": 7.2, "mean_absolute_difference_in_changes_between_members_as_percent_of_their_mean_size": 2.9}}}]}